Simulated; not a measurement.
{"material": "PdCu3", "structure_type": "space group Pm-3m", "space_group": "Pm-3m (221)", "method": "Plane-wave PAW DFT, on a perfect, fully ordered crystal. r²SCAN, PBEsol and RPBE each relaxed it at 0 K within its space group, and searched its primitive cell for a lower electronic or magnetic state. Each keeps its own lattice. The main method is r²SCAN, whose lattice and moments any further method takes, with no such search. Spin–orbit coupling is left out unless it's named. The values are thermal means at 295 K over the interpolated bands' Fermi surface, of both spins. ρλ is the resistivity times the mean free path if every state has the same path, and at equal specularity and reflection a lower one usually means that walls and grain boundaries cost less. Its mean is that of the mean conductivity. The ballistic conductance is per area of the named plane. Sheets are counted in the double-zone scheme where the space group sticks bands together. These values have no lab check of their own.", "conventional_cell_by_method": {"r²SCAN": {"a_A": 3.6723}, "PBEsol": {"a_A": 3.6542}, "RPBE": {"a_A": 3.7612}}, "primitive_cell_in_r²SCAN": {"vectors_A": [[3.6723, 0.0, 0.0], [0.0, 3.6723, 0.0], [0.0, 0.0, 3.6723]], "fractional_sites": [["Pd", 0.0, 0.0, 0.0], ["Cu", 0.0, 0.5, 0.5], ["Cu", 0.5, 0.0, 0.5], ["Cu", 0.5, 0.5, 0.0]]}, "by_method": {"r²SCAN": {"rho_lambda_1e-16_ohm_m2": 8.09, "ballistic_conductance_1e15_S_m2": {"(001)": 0.887, "(110)": 0.958, "(111)": 0.931, "mean over all planes": 0.927}, "area_of_both_spins_per_A2": 37.8, "mean_speed_1e5_m_s": 8.55, "states_per_eV_and_atom": 0.387}, "PBEsol": {"rho_lambda_1e-16_ohm_m2": 8.05, "ballistic_conductance_1e15_S_m2": {"(001)": 0.89, "(110)": 0.96, "(111)": 0.932, "mean over all planes": 0.931}, "area_of_both_spins_per_A2": 38.0, "mean_speed_1e5_m_s": 8.03, "states_per_eV_and_atom": 0.406}, "RPBE": {"rho_lambda_1e-16_ohm_m2": 8.54, "ballistic_conductance_1e15_S_m2": {"(001)": 0.84, "(110)": 0.908, "(111)": 0.884, "mean over all planes": 0.878}, "area_of_both_spins_per_A2": 35.8, "mean_speed_1e5_m_s": 7.83, "states_per_eV_and_atom": 0.442}, "r²SCAN with spin–orbit coupling": {"rho_lambda_1e-16_ohm_m2": 8.29, "ballistic_conductance_1e15_S_m2": {"(001)": 0.864, "(110)": 0.934, "(111)": 0.91, "mean over all planes": 0.904}, "area_of_both_spins_per_A2": 36.9, "mean_speed_1e5_m_s": 8.52, "states_per_eV_and_atom": 0.386}, "LAK": {"rho_lambda_1e-16_ohm_m2": 8.09, "ballistic_conductance_1e15_S_m2": {"(001)": 0.887, "(110)": 0.959, "(111)": 0.929, "mean over all planes": 0.927}, "area_of_both_spins_per_A2": 37.8, "mean_speed_1e5_m_s": 8.85, "states_per_eV_and_atom": 0.371}, "TASK": {"rho_lambda_1e-16_ohm_m2": 8.08, "ballistic_conductance_1e15_S_m2": {"(001)": 0.888, "(110)": 0.96, "(111)": 0.93, "mean over all planes": 0.928}, "area_of_both_spins_per_A2": 37.8, "mean_speed_1e5_m_s": 9.28, "states_per_eV_and_atom": 0.357}, "HSE06": {"rho_lambda_1e-16_ohm_m2": 8.77, "ballistic_conductance_1e15_S_m2": {"(001)": 0.822, "(110)": 0.885, "(111)": 0.882, "mean over all planes": 0.856}, "area_of_both_spins_per_A2": 34.9, "mean_speed_1e5_m_s": 11.2, "states_per_eV_and_atom": 0.279}}, "mean_rho_lambda": {"range_across_methods_as_percent_of_their_mean": 8.6, "over_copper's_in_the_same_functional": {"r²SCAN": 1.23, "PBEsol": 1.23, "RPBE": 1.23, "r²SCAN with spin–orbit coupling": 1.26, "LAK": 1.23, "TASK": 1.23, "HSE06": 1.33}}, "sheets_in_r²SCAN_at_0_K_with_at_least_1_percent_of_the_area": [{"copies": 1, "form": "open", "percent_of_the_area": 94.0, "mean_speed_1e5_m_s": 8.77}, {"copies": 1, "form": "closed, around electrons", "percent_of_the_area": 1.5, "mean_speed_1e5_m_s": 4.89}, {"copies": 3, "form": "closed, around holes", "percent_of_the_area": 4.6, "mean_speed_1e5_m_s": 3.81}], "percent_of_the_projected_states_within_0.1_eV_of_the_Fermi_level_in_r²SCAN": {"Pd s": 4, "Pd p": 4, "Pd d": 13, "Cu s": 31, "Cu p": 9, "Cu d": 39}, "run_times": ["r²SCAN relaxation of the crystal, with a search for lower electronic states, in the DFT code (4 atoms): 30 s on 32 vCPUs (Intel Xeon).", "PBEsol relaxation of the crystal, with a search for lower electronic states, in the DFT code (4 atoms): 14 s on 32 vCPUs (AMD EPYC).", "RPBE relaxation of the crystal, with a search for lower electronic states, in the DFT code (4 atoms): 16 s on 32 vCPUs (AMD EPYC).", "r²SCAN Fermi surface, in the DFT code (4 atoms): 25 s on 16 vCPUs (Intel Xeon).", "PBEsol Fermi surface, in the DFT code (4 atoms): 7 s on 16 vCPUs (Intel Xeon 6975P-C).", "RPBE Fermi surface, in the DFT code (4 atoms): 9 s on 16 vCPUs (Intel Xeon Platinum 8488C).", "r²SCAN with spin–orbit coupling Fermi surface, in the DFT code (4 atoms): 24 s on 16 vCPUs (Intel Xeon Platinum 8488C).", "LAK Fermi surface, in the DFT code (4 atoms): 12 s on 16 vCPUs (Intel Xeon).", "TASK Fermi surface, in the DFT code (4 atoms): 29 s on 16 vCPUs (Intel Xeon).", "HSE06 Fermi surface, in the DFT code (4 atoms): 20 s on 16 vCPUs (Intel Xeon)."]}